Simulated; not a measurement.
{"property": "how strain changes a point defect's energies", "host": "diamond", "formula": "C", "defect": "Zn on a site of C", "symbol": "Zn_C", "method": "Plane-wave PAW DFT in our DFT code, in a supercell of 256 sites with one k-point away from Γ, Gaussian smearing of 0.01 eV and no symmetry, at 0 K and without vibrations, dispersion or spin–orbit coupling. Each charge starts from its own lowest site, structure and spin, which a search of many sites, rebonded shapes and random moves had found in r²SCAN and HSE06, without strain. Other low shapes or spins were tried again here, and any that came lower was taken. HSE06 relaxed the atoms to 0.005 eV/Å without strain, and to 0.01 at each strain of the series. DD-r²SCAN and r²SCAN each moved the atoms again, without strain. Each method has its own lattice and elastic constants, and its cutoff's middle is 390 eV in HSE06, 450 eV in DD-r²SCAN and 450 eV in r²SCAN. DD-r²SCAN is a dielectric-dependent global hybrid on r²SCAN, whose 17.3% of exact exchange is the inverse of r²SCAN's optical permittivity. G₀W₀ gives only the slope of the host's gap, on r²SCAN's orbitals and lattice and among 6×6×6 k-points. Each relaxed cell was searched for lower electronic states, with an open shell's net spin held. A strained one starts from the unstrained structure and magnetic order, so another form may come lower under strain. Dipoles come from the stress less the perfect supercell's, averaged over the defect's own symmetry. Charged formation energies have Kumagai and Oba's correction, with r²SCAN's static permittivity and its slope in the strain. Their dipoles take the band edge's own slope, in place of the program's estimated offset.", "known_error": "Against measurements, and as a share of their mean size, HSE06 missed the volumes of 12 dopants in Si, Ge, GaAs and diamond by 20% on average, the pressure shifts of 16 levels in Si, Ge, GaAs and InP by 19%, and the traceless dipoles of 6 defects in Si and diamond by 26%, with every clear sign right. Most of those levels' shifts are largely the band's own. No other host was checked, and so no oxide or nitride.", "definitions": "Strain and stress are positive in tension. The conventional cell's a lies along x and its b in the plane of x and y, and tensors are listed as xx, yy, zz, yz, xz and xy. The elastic dipole is minus the formation energy's slope in the strain, with the atoms' chemical potentials fixed. The relaxation volume is that energy's slope in the pressure, where 1 Å³ is 6.24 meV/GPa. It's the crystal's change of volume at a fixed number of sites. An atom's listed neighbours are only its nearest, and may leave out bonds that are over about a tenth longer. A charged defect's values depend on where its electrons go, and have the Fermi level tied to the valence band's top unless they name the conduction band. Where a strain splits either edge, dipoles and slopes take its mean, while the series takes the highest valence state and the lowest conduction one. Under biaxial strain the crystal is a film on the named plane with a free face, and under uniaxial stress a bar along the named direction with free sides, both by linear elasticity. Slopes are for the printed orientation under each equivalent plane or direction. The series takes at each sign the one that lowers the energy most, as if the defect could turn. Each charge is oriented and turned by itself, so the difference of two charges' printed slopes needn't be a level's.", "notes": ["At the charge 0: Another spin lay close in the search, so the spin is uncertain.", "By the search it can also take the charge +1, at which it wasn't strained."], "host_crystal": {"space_group": "Fd-3m", "a_b_c_Å": {"HSE06": [3.545, 3.545, 3.545], "DD-r²SCAN": [3.546, 3.546, 3.546], "r²SCAN": [3.56, 3.56, 3.56]}, "volume_per_atom_Å3": {"HSE06": 5.57, "DD-r²SCAN": 5.57, "r²SCAN": 5.64}, "bulk_modulus_GPa": {"HSE06": 471, "DD-r²SCAN": 471, "r²SCAN": 451}, "elastic_constants_in_HSE06_GPa": {"C11": 1138, "C12": 137, "C44": 609}, "band_gap_eV": {"HSE06": 5.33, "DD-r²SCAN": 5.62, "r²SCAN": 4.36}, "gap_under_pressure_meV_per_GPa": {"HSE06": 5.3, "DD-r²SCAN": 5.4, "r²SCAN": 5.1, "G₀W₀": 6.2}, "dipole_to_add_per_unit_charge_for_the_conduction_band_in_HSE06_eV": [2.5, 2.5, 2.5, 0.0, 0.0, 0.0]}, "states": [{"charge": 0, "net_spin_μB": 2, "structure_in_HSE06": {"point_group_within_0.04_Å": "mm2", "in_words": "One Zn has 4 C at 1.77 to 1.84 Å, and lies on a site of C, which in the perfect crystal has 4 neighbours at a mean 1.53 Å. The largest moments, in μB, are 0.32 on Zn, 0.32 on C, 0.32 on C and 0.11 on C.", "nearest_atoms_Å": ["Zn 0.00 0.00 0.00", "C -0.95 1.06 -1.06", "C -0.95 -1.06 1.06", "C 1.10 1.04 1.04", "C 1.10 -1.04 -1.04"]}, "Bader_charges_and_volumes_in_HSE06": "Zn +0.88 e and 7.7 Å³", "elastic_dipole_eV": {"HSE06": [25.0, 31.4, 31.4, -6.1, 0.0, 0.0], "DD-r²SCAN": [24.9, 31.5, 31.5, -6.2, 0.0, 0.0], "r²SCAN": [24.1, 30.4, 30.4, -5.9, 0.0, 0.0]}, "relaxation_volume_Å3": {"HSE06": 10.0, "DD-r²SCAN": 10.0, "r²SCAN": 10.1}, "slopes_of_the_formation_energy": {"meV_per_%_of_biaxial_strain": {"(0 0 1), (0 1 0)": {"HSE06": -488, "DD-r²SCAN": -495, "r²SCAN": -480}, "(1 0 0)": {"HSE06": -567, "DD-r²SCAN": -575, "r²SCAN": -557}}, "meV_per_%_of_strain_under_uniaxial_stress": {"[1 1 0], [1 -1 0], [1 0 -1], [1 0 1]": {"HSE06": -242, "DD-r²SCAN": -245, "r²SCAN": -237}, "[0 1 1]": {"HSE06": -219, "DD-r²SCAN": -222, "r²SCAN": -215}, "[0 1 -1]": {"HSE06": -342, "DD-r²SCAN": -347, "r²SCAN": -335}}}}, {"charge": -1, "net_spin_μB": 1, "structure_in_HSE06": {"point_group_within_0.04_Å": "3m", "in_words": "One Zn has 4 C at 1.78 to 1.84 Å, and lies on a site of C, which in the perfect crystal has 4 neighbours at a mean 1.53 Å. The largest moments, in μB, are 0.32 on C and 0.17 on Zn.", "nearest_atoms_Å": ["Zn 0.00 0.00 0.00", "C 0.99 -1.09 -0.99", "C -1.09 0.99 -0.99", "C 0.99 0.99 1.09", "C -1.06 -1.06 1.06"]}, "Bader_charges_and_volumes_in_HSE06": "Zn +0.85 e and 7.6 Å³", "elastic_dipole_eV": {"HSE06": [29.8, 29.8, 29.8, 4.0, 4.0, -4.0], "DD-r²SCAN": [29.9, 29.9, 29.9, 4.1, 4.1, -4.1], "r²SCAN": [28.9, 28.9, 28.9, 3.9, 3.9, -3.9]}, "relaxation_volume_Å3": {"HSE06": 10.2, "DD-r²SCAN": 10.2, "r²SCAN": 10.3}, "relaxation_volume_with_the_Fermi_level_at_the_conduction_band_Å3": {"HSE06": 9.3, "DD-r²SCAN": 9.3, "r²SCAN": 9.4}, "slopes_of_the_formation_energy": {"meV_per_%_of_biaxial_strain": {"(0 0 1), (0 1 0), (1 0 0)": {"HSE06": -525, "DD-r²SCAN": -532, "r²SCAN": -516}}, "meV_per_%_of_strain_under_uniaxial_stress": {"[1 1 0], [1 0 -1], [0 1 -1]": {"HSE06": -219, "DD-r²SCAN": -222, "r²SCAN": -215}, "[1 -1 0], [0 1 1], [1 0 1]": {"HSE06": -300, "DD-r²SCAN": -304, "r²SCAN": -294}}}}, {"charge": -2, "net_spin_μB": 0, "structure_in_HSE06": {"point_group_within_0.04_Å": "-43m", "in_words": "One Zn has 4 C at 1.79 Å, and lies on a site of C, which in the perfect crystal has 4 neighbours at a mean 1.53 Å.", "nearest_atoms_Å": ["Zn 0.00 0.00 0.00", "C 1.03 -1.03 -1.03", "C -1.03 1.03 -1.03", "C -1.03 -1.03 1.03", "C 1.03 1.03 1.03"]}, "Bader_charges_and_volumes_in_HSE06": "Zn +0.82 e and 7.6 Å³", "elastic_dipole_eV": {"HSE06": [30.9, 30.9, 30.9, 0.0, 0.0, 0.0], "DD-r²SCAN": [31.0, 31.0, 31.0, 0.0, 0.0, 0.0], "r²SCAN": [30.0, 30.0, 30.0, 0.0, 0.0, 0.0]}, "relaxation_volume_Å3": {"HSE06": 10.5, "DD-r²SCAN": 10.6, "r²SCAN": 10.6}, "relaxation_volume_with_the_Fermi_level_at_the_conduction_band_Å3": {"HSE06": 8.8, "DD-r²SCAN": 8.8, "r²SCAN": 9.0}, "slopes_of_the_formation_energy": {"meV_per_%_of_biaxial_strain": {"(0 0 1), (0 1 0), (1 0 0)": {"HSE06": -544, "DD-r²SCAN": -551, "r²SCAN": -535}}, "meV_per_%_of_strain_under_uniaxial_stress": {"[1 1 0], [1 -1 0], [1 0 -1], [0 1 1], [1 0 1], [0 1 -1]": {"HSE06": -269, "DD-r²SCAN": -273, "r²SCAN": -264}}}}], "levels": [{"transition": "(0/-1)", "above_the_valence_band_eV": {"HSE06": 1.95, "DD-r²SCAN": 2.09, "r²SCAN": 1.55}, "growth_of_its_distance_from_the_valence_band_meV_per_GPa": {"HSE06": 1, "DD-r²SCAN": 1, "r²SCAN": 1}, "growth_of_its_distance_from_the_conduction_band_meV_per_GPa": {"HSE06": 4, "DD-r²SCAN": 4, "r²SCAN": 4}}, {"transition": "(-1/-2)", "above_the_valence_band_eV": {"HSE06": 3.03, "DD-r²SCAN": 3.17, "r²SCAN": 2.6}, "growth_of_its_distance_from_the_valence_band_meV_per_GPa": {"HSE06": 2, "DD-r²SCAN": 2, "r²SCAN": 2}, "growth_of_its_distance_from_the_conduction_band_meV_per_GPa": {"HSE06": 3, "DD-r²SCAN": 3, "r²SCAN": 3}}], "agreement_of_the_methods": "Each of the defect's volumes and slopes has 3 methods. Of the 16 that aren't close to zero, they agree on every sign, and their range is a median 3% of the largest size. With r²SCAN in VASP at 600 eV, on the same lattice, elastic constants and k-points, the relaxation volume of the charge 0 is 10.1 Å³ against 10.1, which differs by 1% of the host's volume per atom. Its dipole's components change by up to 0.1 eV and its principal values by 0.1, of at most 36.3.", "series_in_HSE06": {"hydrostatic_pressure": {"volume_change_%": [-1.5, 0.0, 1.5], "pressure_GPa": [7.27, 0.0, -6.85], "band_gap_eV": [5.365, 5.327, 5.29], "charge_0": {"change_in_formation_energy_meV": [443, 0, -434], "mean_distance_from_Zn_to_its_4_nearest_C_Å": [1.796, 1.805, 1.813]}, "charge_-1": {"change_in_formation_energy_meV": [452, 0, -443], "mean_distance_from_Zn_to_its_4_nearest_C_Å": [1.786, 1.795, 1.803]}, "charge_-2": {"change_in_formation_energy_meV": [469, 0, -460], "mean_distance_from_Zn_to_its_4_nearest_C_Å": [1.782, 1.789, 1.797]}, "(0/-1)_above_the_valence_band_eV": [1.961, 1.952, 1.943], "(-1/-2)_above_the_valence_band_eV": [3.046, 3.029, 3.013]}, "biaxial_strain_on_(0 0 1)_unless_another_is_named": {"strain_%": [-2.0, -1.0, 0.0, 1.0, 2.0], "stress_GPa": [-26.75, -12.89, 0.0, 11.97, 23.08], "volume_change_per_unit_strain": 1.76, "band_gap_eV": [5.068, 5.2, 5.327, 4.951, 4.59], "rise_of_the_valence_top_beyond_its_mean_slope_meV": [146, 69, 0, 130, 254], "what_spin–orbit_coupling_would_add_to_that_rise_meV": [0, 0, 0, -5, -5], "charge_0": {"plane": ["(0 0 1)", "(0 0 1)", null, "(1 0 0)", "(1 0 0)"], "change_in_formation_energy_meV": [829, 441, 0, -566, -1129], "mean_distance_from_Zn_to_its_4_nearest_C_Å": [1.781, 1.791, 1.805, 1.815, 1.825]}, "charge_-1": {"change_in_formation_energy_meV": [810, 418, 0, -712, -1446], "mean_distance_from_Zn_to_its_4_nearest_C_Å": [1.774, 1.783, 1.795, 1.8, 1.809]}, "charge_-2": {"change_in_formation_energy_meV": [808, 408, 0, -802, -1588], "mean_distance_from_Zn_to_its_4_nearest_C_Å": [1.771, 1.78, 1.789, 1.799, 1.808]}, "(0/-1)_above_the_valence_band_eV": [1.934, 1.929, 1.952, 1.807, 1.635], "(-1/-2)_above_the_valence_band_eV": [3.027, 3.02, 3.029, 2.939, 2.888]}, "uniaxial_stress_along_[1 1 0]_unless_another_is_named": {"strain_%": [-1.0, 0.0, 1.0], "stress_GPa": [-12.67, 0.0, 11.93], "volume_change_per_unit_strain": 0.87, "band_gap_eV": [5.246, 5.327, 5.129], "rise_of_the_valence_top_beyond_its_mean_slope_meV": [52, 0, 63], "what_spin–orbit_coupling_would_add_to_that_rise_meV": [-4, 0, -4], "charge_0": {"direction": ["[0 1 1]", null, "[0 1 -1]"], "change_in_formation_energy_meV": [215, 0, -340], "mean_distance_from_Zn_to_its_4_nearest_C_Å": [1.8, 1.805, 1.81]}, "charge_-1": {"direction": ["[1 1 0]", null, "[1 -1 0]"], "change_in_formation_energy_meV": [130, 0, -363], "mean_distance_from_Zn_to_its_4_nearest_C_Å": [1.788, 1.795, 1.799]}, "charge_-2": {"change_in_formation_energy_meV": [164, 0, -396], "mean_distance_from_Zn_to_its_4_nearest_C_Å": [1.785, 1.789, 1.794]}, "(0/-1)_above_the_valence_band_eV": [1.867, 1.952, 1.93], "(-1/-2)_above_the_valence_band_eV": [3.063, 3.029, 2.997]}}, "run_times": ["r²SCAN relaxation and search for lower states of the perfect supercell, in our DFT code (256 atoms): 114 s on 8 vCPUs (AMD EPYC).", "r²SCAN relaxation, in our DFT code, 2 runs (256 atoms): 96 to 120 s each on 8 vCPUs (AMD EPYC, Intel Xeon).", "HSE06 relaxation and search for lower states of the perfect supercell, in our DFT code (256 atoms): 571 s on 8 vCPUs (AMD EPYC).", "HSE06 relaxation, in our DFT code, 2 runs (256 atoms): 25 to 28 s each on one H100.", "HSE06 relaxation and search for lower states, in our DFT code, 2 runs (256 atoms): 33 to 45 s each on one H100.", "HSE06 relaxations and searches for lower states under strain of the perfect supercell, in our DFT code, 5 runs (256 atoms): 35 to 60 s each on one H200.", "HSE06 relaxations and searches for lower states under strain of the perfect supercell, in our DFT code, 2 runs (256 atoms): 37 to 60 s each on one H100.", "HSE06 relaxations and searches for lower states under strain, in our DFT code, 3 runs (256 atoms): 193 to 218 s each on one H100.", "HSE06 relaxation and search for lower states, in our DFT code, 2 runs (256 atoms): 1,048 to 1,611 s each on 8 vCPUs (AMD EPYC).", "DD-r²SCAN relaxation and search for lower states of the perfect supercell, in our DFT code (256 atoms): 37 s on one H200.", "DD-r²SCAN relaxation and search for lower states, in our DFT code, 3 runs (256 atoms): 33 to 41 s each on one H100.", "r²SCAN relaxation and search for lower states, in our DFT code, 3 runs (256 atoms): 216 to 561 s each on 8 vCPUs (Intel Xeon)."]}